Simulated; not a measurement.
{"reaction": "Cu(P(CH3)3)(acac) + OH → Cu(CH3C(O)CHC(CH2)O)(P(CH3)3) + H2O", "what": "Abstraction in the gas: OH takes H from C.", "abbreviations": {"acac": "acetylacetonate, C5H7O2"}, "about": "One reaction of two uncharged molecules in the gas. The first is a precursor for atomic layer or chemical vapour deposition, a fragment of one or the product of its earlier exchanges, and the other a co-reactant, etchant, by-product or radical that it may meet. Such reactions run where doses overlap, and are only analogues of those on a surface. The reaction was listed by rule, so the same pair may react faster in another way, and its molecules may never have been made. Each is taken as a monomer, though some, such as BH3 and many of Al's, dimerise. Formulas show which atoms are joined, and no multiple bonds.", "method": {"program": "PySCF 2.15.1, in Gaussian basis sets with density fitting. Elements beyond Kr have scalar-relativistic core potentials, and lighter ones no relativity.", "search": "The learned potential OrbMol-v2 searched each molecule's shapes, conformers and spins. It sought the path from random guesses with the bonds half made, and by drawing the free molecules together, and followed each saddle down on both sides. Isomers of one complex are taken to interconvert freely.", "structures": "The lowest few forms of each molecule and the lowest path's saddles were relaxed in ωB97X-D3(BJ), in def2-TZVP with def2-SVP on C and H. So were that path's intermediates, and the reactants' complex and the deepest one where the potential binds them by over 34 kJ/mol, in one whole spin. That functional also gave the harmonic vibrations (by finite differences), the dipoles, the Mayer bond orders and the Hirshfeld charges, whose free atoms are spherical, spin-restricted Hartree–Fock ones.", "energies": "Single points on those structures in def2-TZVPD, with no counterpoise correction. ωB97M-V is the main method, and each molecule has the spin that is lowest in it. Open shells are unrestricted, and so is a singlet saddle, pair's complex or molecule with a partly filled d shell, where ωB97X-D3(BJ) finds that lower. Those states were tested for stability only in that functional, from which the others start. The d⁰ molecules of Cr, Ru and Os were tested too, unless a doubt says otherwise, but are taken as open shells only where all four functionals prefer that by 8 kJ/mol or more, since exact exchange favours it. Other singlet molecules are restricted and untested. r²SCAN has no exact exchange, and usually puts barriers too low. Spin–orbit coupling is left out, but for the levels of free O, OH and halogen atoms, which are from separate first-order PBE0 runs in our DFT code.", "thermal_terms": "Ideal gases at 1 bar, of rigid rotors with unscaled harmonic vibrations, each in one conformer. The entropy of modes under about 100 cm⁻¹ is damped by Grimme's formula. All the methods share these terms.", "rates": "Transition-state theory from the free reactants over each saddle, with Eckart's tunnelling. That is in series with their meeting, as hard spheres 5 Å across, and with the products' parting, by detailed balance with such a meeting (or for a single product, with its falling apart at kT/h). They're forward rates, in the limit of high pressure, with any complex in a steady state. An error of 10 kJ/mol changes one eightfold at 300 °C. The shared entropies' error can be tenfold too, and isn't in the spread."}, "known_errors": ["Against measurements on small molecules, ωB97M-V missed three of our five marks. Its reaction enthalpies are off by 7 kJ/mol on average (8%) in 27 cases with no transition metal, which passed, and by 20 (24%) in 14 with one, which missed. Its 16 rates of abstraction are off threefold on average, which passed. Its 12 other rates are off twentyfold, and their changes between like cases by 106%, which missed. The worst are its only two of transition metals: Ti(NMe2)4 with NH3 is ten million times too slow, for no known reason, and Fe(CO)4 with H2, which changes spin, 20,000 times too fast. Its 20 activation energies are off by 7 kJ/mol (42%), which missed. In that order CCSD(T), which lacks that Ti case, is off by 6%, 16%, elevenfold, eightfold and 21%. Four more cases have no calculated rate. Nearly all the rates are of silanes and germanes, and none is of Mo, W, Ru, Rh or Ir, nor of an exchange between centres, a silylation, an addition to an oxo or a transfer of O.", "In 47 random cases with a rate, most of them small, a separate search from other random starts gave one over ten times higher in 1 (2%), by 300,000 times, and over ten times lower in 2.", "DFT refines only the potential's lowest saddle for a stage, unless that fails. "], "molecules": {"Cu(P(CH3)3)(acac)": {"spin": "singlet", "reacting_bonds": ["C–H 1.10 Å, order 0.96"], "charges_e": ["Cu +0.29", "C -0.12"], "dipole_D": 3.92, "symmetry_number": 1}, "OH": {"spin": "doublet", "dipole_D": 1.75, "symmetry_number": 1}, "Cu(CH3C(O)CHC(CH2)O)(P(CH3)3)": {"spin": "doublet", "charges_e": ["Cu +0.28"], "dipole_D": 3.6, "symmetry_number": 1}, "H2O": {"spin": "singlet", "reacting_bonds": ["O–H 0.96 Å, order 1.00"], "dipole_D": 2.05, "symmetry_number": 2}}, "reaction_enthalpy_at_298_K_kJ_mol": {"ωB97M-V": -93.4, "PW6B95-D3(BJ)": -98.1, "PBE0-D3(BJ)": -98.1, "r²SCAN-D4": -106.9, "range": "13.5 kJ/mol, 14% of their mean size", "signs": "agree"}, "of_which_zero_point_kJ_mol": -1.7, "reaction_entropy_at_298_K_J_mol_K": 7.4, "ωB97M-V_reaction_free_energy_at_1_bar_kJ_mol": {"100 °C": -96.4, "200 °C": -97.5, "300 °C": -98.7, "400 °C": -100.0}, "paths": [{"whole_spin": "doublet", "tries": 224, "path": "The lowest that one search found. A lower one may exist.", "another_search": "Those tries were in two searches, and the other's path is 0.2 powers of ten slower at 300 °C in ωB97M-V.", "stages": [{"saddle_between": "the reactants' complex and the products' complex, by descents on the potential, whose saddle is like this one", "imaginary_mode_cm-1": "1329i", "enthalpy_over_the_free_reactants_at_298_K_kJ_mol": {"ωB97M-V": -8.3, "PW6B95-D3(BJ)": -18.7, "PBE0-D3(BJ)": -24.3, "r²SCAN-D4": -37.9, "range": "29.6 kJ/mol, 133% of their mean size", "signs": "agree"}, "of_which_zero_point_kJ_mol": -4.8, "entropy_at_298_K_J_mol_K": -141.1, "parting": ["C–H 1.23 Å, order 0.65"], "forming": ["O–H 1.29 Å, order 0.40"], "other_bonds_between_the_two": ["C–O 2.48 Å, order 0.13"], "charge_on_the_first_reactants_atoms_e": 0.14, "spin_on_them": 0.4, "structure_Å": "Cu 0.00 0.00 0.00; C 4.23 -0.62 0.04; H 4.54 0.43 -0.11; H 4.90 -1.10 0.77; H 4.31 -1.13 -0.93; C 2.78 -0.63 0.48; O 1.96 -0.09 -0.31; C 2.46 -1.24 1.72; H 3.28 -1.67 2.29; C 1.17 -1.34 2.28; C 1.03 -1.99 3.63; H 0.11 -2.81 3.49; H 0.63 -1.30 4.38; H 1.90 -2.55 3.98; O 0.09 -0.91 1.77; C -3.25 -0.09 -0.96; H -3.54 -0.08 0.10; H -4.04 0.37 -1.56; H -3.13 -1.14 -1.26; P -1.66 0.78 -1.15; C -2.10 2.50 -0.77; H -2.37 2.59 0.30; H -1.24 3.16 -0.95; H -2.95 2.84 -1.38; C -1.44 0.82 -2.96; H -2.33 1.24 -3.46; H -1.27 -0.21 -3.32; H -0.56 1.42 -3.20; O -1.03 -3.27 3.08; H -1.18 -2.52 2.46"}], "lowest_complexes_found": [{"what": "the reactants' complex", "enthalpy_over_the_free_reactants_at_298_K_kJ_mol": {"ωB97M-V": -191.9, "PW6B95-D3(BJ)": -196.0, "PBE0-D3(BJ)": -193.6, "r²SCAN-D4": -206.2, "range": "14.3 kJ/mol, 7% of their mean size", "signs": "agree"}, "entropy_at_298_K_J_mol_K": -155.6, "parting": ["C–H 1.10 Å, order 0.96"], "forming": ["O–H 5.06 Å, order 0.00"], "other_bonds_between_the_two": ["Cu–O 1.87 Å, order 0.84"], "charge_on_the_first_reactants_atoms_e": 0.39, "spin_on_them": 0.86}]}], "rates": {"°C": [100, 200, 300, 400], "log10_rate_constant_cm3_per_molecule_and_s": {"ωB97M-V": [-12.7, -12.7, -12.8, -12.8], "PW6B95-D3(BJ)": [-11.2, -11.6, -11.8, -12.0], "PBE0-D3(BJ)": [-10.4, -11.0, -11.3, -11.5], "r²SCAN-D4": [-9.3, -9.7, -10.1, -10.5], "range": [3.4, 3.0, 2.7, 2.3]}, "ωB97M-V_log10_chance_per_collision": [-3.4, -3.5, -3.6, -3.6], "ωB97M-V_limited_at_300_°C_by": "a saddle", "ωB97M-V_tunnelling_factor_at_the_highest_saddle": [1.0, 1.0, 1.0, 1.0]}, "run_times": ["search over shapes, conformers and spins, with the learned potential OrbMol-v2, 2 runs (27 to 28 atoms): 67 to 76 s each on 16 vCPUs (AMD EPYC).", "ωB97X-D3(BJ) relaxations and vibrations, and single points in four functionals, in PySCF, 2 runs (27 to 28 atoms): 3,054 to 4,859 s each on 16 vCPUs (AMD EPYC).", "search over shapes, conformers and spins, with the learned potential OrbMol-v2, 2 runs (2 to 3 atoms): 9 to 13 s each on 4 vCPUs (Intel Xeon).", "ωB97X-D3(BJ) relaxations and vibrations, and single points in four functionals, in PySCF, 2 runs (2 to 3 atoms): 7 to 18 s each on 4 vCPUs (AMD EPYC).", "search for a reaction's path, with the learned potential OrbMol-v2, 2 runs (30 atoms): 1,413 to 1,465 s each on 16 vCPUs (AMD EPYC).", "ωB97X-D3(BJ) saddle search and vibrations, and single points in four functionals, in PySCF, 2 runs (30 atoms): 5,516 to 6,930 s each on 16 vCPUs (AMD EPYC).", "ωB97X-D3(BJ) relaxation of a complex, its vibrations, and single points in four functionals, in PySCF, 2 runs (30 atoms): 6,931 to 8,587 s each on 16 vCPUs (AMD EPYC)."]}